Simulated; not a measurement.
{"formula": "Sr4EuCl10", "space_group": "I4/mmm", "property": "magnetic ground state among collinear orders", "method": {"name": "r²SCAN+rVV10", "program": "dft", "known_error": "On compounds whose moments are Eu's in our tests, it told rightly whether a magnet has a net moment or is an antiferromagnet in 40 of 65, gave a net moment to 25 of the 51 antiferromagnets, and gave moments to all 6 that have no magnetic order. Its competing phases and elements may have used any of our builds. Put on one zero, their energies agreed within 0.13 meV per atom in nine of ten, but about one magnetic run in fifty ended in another state."}, "notes": ["The moments are spins alone, and a site's is that within a sphere whose radius is about 0.4 of its atom's shortest bond.", "r²SCAN can make the volume of a compound of divalent Eu 5% too small.", "r²SCAN puts europium's filled 4f states too high, so the real gap may be much wider than r²SCAN's."], "caution": "Some of these results are doubtful; see the notes after them.", "values": {"magnetic_order": "ferromagnetic", "kind_of_order_is_decided_in_this_method": false, "net_moment_μB_per_formula_unit": 7.0, "magnetisation_T": 0.2, "site_moments_μB": {"Eu": 6.9}, "list_of_orders": [{"order": "spins opposed in none of the Eu–Eu pairs at 4.91 Å and all at 17.69 Å", "energy_meV_per_magnetic_atom": 0.0}, {"order": "parallel spins", "energy_meV_per_magnetic_atom": 0}, {"order": "spins opposed in half of the Eu–Eu pairs at 4.91 Å and half at 17.69 Å", "energy_meV_per_magnetic_atom": 0.7}, {"order": "spins opposed in all of the Eu–Eu pairs at 4.91 Å and half at 17.69 Å", "energy_meV_per_magnetic_atom": 1.2}]}, "structure": {"cell": {"a": 4.907, "c": 34.7}, "sites": [["Sr", "4e", 0, 0, 0.1999], ["Sr", "4e", 0, 0, 0.4004], ["Eu", "2a", 0, 0, 0], ["Cl", "4d", 0, 0.5, 0.25], ["Cl", "8g", 0, 0.5, 0.0495], ["Cl", "8g", 0, 0.5, 0.1498]], "relaxed_in": "r²SCAN+rVV10", "starting_structure": "a guess, made by putting other elements into another crystal's structure, and relaxing or resizing it with learned potentials"}, "ground_state": {"method": "r²SCAN+rVV10", "program": "dft", "energy_above_hull_meV_per_atom": 12}, "notes_on_the_results": {"notes": ["By their coarse meshes of k-points, the list's energies can be several meV off.", "The magnetic order is undecided, since the lowest states are too close to rank with confidence. One of them has opposed spins and no net moment, and the values are for another.", "This is the lowest state found from four collinear starts. The list's distances and energies, per Eu, are from rougher runs with fewer k-points, on the structure relaxed from parallel spins. With the full k-points, and relaxed only where that promised a gain, the best other state lies within 0.1 meV per Eu of it. In the rougher runs, an opposed order at +0.7 meV per Eu has a gap in r²SCAN+rVV10 that is 0.16 eV wider than parallel spins'."]}}